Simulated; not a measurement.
{"material": "I-42m NiSi₃P₄(102) on P2₁/m ZrS₃(001)", "family": "junctions of semiconductors and insulators", "design": {"substrate": "ZrS3", "film": "NiSi3P4", "fit": 1}, "method": "One abrupt interface between two stoichiometric slabs in vacuum, at 0 K, with the film strained to the substrate. Indices are on the axes of each space group's standard setting. Each crystal was relaxed beforehand in r²SCAN+rVV10 in VASP. The learned potential PET-MAD ranked its faces and endings, and with D3 chose the arrangement, and but for magnetic metals and some other magnets set the film's thinning and inner displacements and each slab's far face, which DFT holds as they are. r²SCAN+rVV10 in our DFT code (PAW, 480 eV, dipole correction) relaxed up to 6 Å on each side of the interface, and the same atoms of each slab alone, for up to three pairs of endings. The values are those of the pair with the highest work of separation less the cost of its two cuts, which is the potential's less what the bare slabs gain in DFT. Band edges are those of the unstrained bulk crystals in HSE06, plus any spin–orbit shift from r²SCAN in VASP, lined up by the atoms' potentials in each slab's middle, and followed to the interface along any field there.", "check_against_measurements": {"summary": "The valence offsets were compared with published measurements on 103 pairs, whatever face was measured, and the conduction offsets on 40, many of them derived from measured gaps. They were 0.91 and 0.93 eV off (root mean square). Half of the valence offsets were within 0.38 eV, but 19 missed by over 1 eV, and the worst by 3.9 eV. Sorted afterwards, those with a face that is said to be made neutral by a partly filled plane, or with a warning of a field, did no better than predicting no change, and those with a gap of over 6 eV were about 1.2 eV off. The work and the dipole are unchecked. About a fifth of the library was added after this comparison: most of its magnets, ordered alloys and semimetals, every crystal of over 24 atoms, and those with Pr, Nd or a noble gas.", "properties": {"valence offset": {"bar": "missed, with a mean error in a change of 0.92 eV, against a bar of 0.35 and 1.76 for predicting no change", "least_change_taken_as_resolved": "0.95 eV"}, "conduction offset": {"bar": "missed, with a mean error in a change of 0.70 eV, against a bar of 0.35 and 1.42 for predicting no change", "least_change_taken_as_resolved": "0.95 eV"}}}, "known_limit": "Our DFT code often warns that a k-mesh, which is shifted off Γ, lacks the crystal's symmetry. For 107 bulk crystals with that warning, the HSE06 gaps were within 0.1 eV of VASP's. Its effect on the slabs is untested.", "warnings": ["Nothing tests how far the two crystals would react in time, or whether this interface could be grown. Other faces, endings or oxygen contents can give very different values."], "caution": "Some of these results are doubtful; see the notes after them.", "substrate": {"formula": "ZrS3", "space_group": "P2_1/m", "lattice_lengths_A": [5.143, 3.637, 9.022], "face": "(001)", "cells_in_the_ending": 1, "outer_planes_before_relaxing": "S₂, Zr at 1.6 Å, S at 2.5 Å", "on_the_relaxed_bare_face": "each element's outermost atom lies at a depth of 0.0 Å for S and 1.6 Å for Zr", "hse06_gap_eV": 1.97, "r2scan_rvv10_gap_without_spin_orbit_coupling_eV": 1.43, "spin_orbit_coupling_included": true, "bare_ionisation_energy_eV": 6.61, "bare_electron_affinity_eV": 4.64}, "film": {"formula": "NiSi3P4", "space_group": "I-42m", "lattice_lengths_A": [5.155, 5.155, 10.338], "face": "(102)", "cells_in_the_ending": 1, "outer_planes_before_relaxing": "NiSi₃P₄, NiSi₃P₄ at 1.9 Å", "on_the_relaxed_bare_face": "each element's outermost atom lies at a depth of 0.0 Å for P, 1.3 Å for Si and 1.3 Å for Ni", "note": "The lattice lengths are the unstrained crystal's, and the bare levels the strained film's.", "hse06_gap_eV": 0.91, "r2scan_rvv10_gap_without_spin_orbit_coupling_eV": 0.42, "spin_orbit_coupling_included": false, "bare_ionisation_energy_eV": 5.5, "bare_electron_affinity_eV": 4.59}, "fit": "1 cell of NiSi₃P₄(102) on 4 of ZrS₃(001), with [010] along [100], in 74.8 Å² and 200 atoms; the film is strained by −0.2% and −0.4% in the plane and +0.4% along its normal", "values": {"valence_offset_eV": 1.19, "conduction_offset_eV": 0.13, "work_of_separation_J_per_m2": 0.17, "shortest_distance_across_A": 2.29, "interface_dipole_eV": 0.08, "alignment": "between types I and II, as the two conduction edges are nearly level"}, "standard_errors": {}, "definitions": {"valence_offset_eV": "The film's valence edge less the substrate's.", "conduction_offset_eV": "The film's conduction edge less the substrate's.", "work_of_separation_J_per_m2": "The energy to part the interface into two relaxed slabs, with the film still strained.", "shortest_distance_across_A": "The shortest distance between an atom of the substrate and one of the film.", "interface_dipole_eV": "How far joining raises the film's levels against the substrate's, from where a common vacuum level puts them."}, "search": ["the learned potential PET-MAD, with D3's dispersion, relaxed 32 placings, and has a work of separation of 0.27 J/m² for this one", "ZrS₃ ends, before relaxing and in one cell of its face, in S₂, Zr at 1.6 Å, S at 2.5 Å", "NiSi₃P₄ ends, before relaxing and in one cell of its face, in NiSi₃P₄, NiSi₃P₄ at 1.9 Å"], "other_endings": [], "bonding": "shortest distance across 2.29 Å (Ni–S, the film's atom first); contacts within 1.17 times their covalent radii and 0.7 Å of both atoms' shortest: Ni–S 1.3 per nm² at 2.29 Å, Si–S 4.0 per nm² at 2.29–2.44 Å", "structure": {"cell_A": [[0.0, 5.143, 0.0], [-14.547, 0.0, 0.0], [0.0, 0.0, 64.0]], "symbols": "S S Zr S S Zr S S S S Zr S S Zr S S S S Zr S S Zr S S S S Zr S S Zr S S S S Zr S S Zr S S S S Zr S S Zr S S S S Zr S S Zr S S S S Zr S S Zr S S S S Zr S S Zr S S S S Zr S S Zr S S S S Zr S S Zr S S S S Zr S S Zr S S P P Ni Si Si Si P P P P Ni Si Si Si P P P P Ni Si Si Si P P P P Ni Si Si Si P P P P Ni Si Si Si P P P P Ni Si Si Si P P P P Ni Si Si Si P P P P Ni Si Si Si P P P P Ni Si Si Si P P P P Ni Si Si Si P P P P Ni Si Si Si P P P P Ni Si Si Si P P P P Ni Si Si Si P P", "substrate_atoms": 96, "positions_from_the_learned_potential_A": [[-10.0, 5.06, 7.6], [-10.01, 1.98, 7.61], [-8.18, 0.95, 9.18], [-8.18, 3.52, 10.09], [-10.0, 0.94, 11.04], [-10.0, 3.52, 11.96], [-8.18, 2.47, 13.52], [-8.18, 4.54, 13.54], [-10.0, 1.09, 16.56], [-10.0, 3.15, 16.58], [-8.18, 2.11, 18.14], [-8.18, 4.68, 19.03], [-10.0, 2.11, 20.0], [-10.0, 4.68, 20.9], [-8.18, 3.64, 22.46], [-8.18, 0.56, 22.48], [-10.0, 2.25, 25.5], [-10.0, 4.31, 25.52], [-8.18, 3.27, 27.08], [-8.21, 0.71, 27.98], [-9.99, 3.28, 28.95], [-10.03, 0.73, 29.87], [-8.17, 4.7, 31.2], [-8.18, 1.59, 31.58], [-6.36, 5.06, 7.6], [-6.37, 1.98, 7.61], [-4.55, 0.95, 9.18], [-4.55, 3.52, 10.09], [-6.37, 0.94, 11.04], [-6.36, 3.52, 11.96], [-4.55, 2.47, 13.52], [-4.55, 4.54, 13.54], [-6.36, 1.09, 16.56], [-6.36, 3.15, 16.58], [-4.55, 2.11, 18.14], [-4.55, 4.68, 19.03], [-6.36, 2.11, 20.0], [-6.36, 4.68, 20.9], [-4.55, 3.64, 22.46], [-4.55, 0.56, 22.48], [-6.36, 2.25, 25.5], [-6.36, 4.31, 25.52], [-4.55, 3.27, 27.08], [-4.51, 0.72, 28.01], [-6.36, 3.28, 28.96], [-6.4, 0.73, 29.79], [-4.57, 4.74, 31.25], [-4.56, 1.62, 31.67], [-2.73, 5.06, 7.6], [-2.73, 1.98, 7.61], [-0.91, 0.95, 9.18], [-0.91, 3.52, 10.09], [-2.73, 0.94, 11.04], [-2.73, 3.52, 11.96], [-0.91, 2.47, 13.52], [-0.91, 4.54, 13.54], [-2.73, 1.09, 16.56], [-2.73, 3.15, 16.58], [-0.91, 2.11, 18.14], [-0.91, 4.68, 19.03], [-2.73, 2.11, 20.0], [-2.73, 4.68, 20.9], [-0.91, 3.64, 22.46], [-0.91, 0.56, 22.48], [-2.73, 2.25, 25.5], [-2.73, 4.31, 25.52], [-0.91, 3.27, 27.08], [-0.88, 0.71, 28.02], [-2.74, 3.28, 28.97], [-2.66, 0.74, 29.87], [-0.92, 4.71, 31.34], [-0.89, 2.08, 31.44], [-13.64, 5.06, 7.6], [-13.64, 1.98, 7.61], [-11.82, 0.95, 9.18], [-11.82, 3.52, 10.09], [-13.64, 0.94, 11.04], [-13.64, 3.52, 11.96], [-11.82, 2.47, 13.52], [-11.82, 4.54, 13.54], [-13.64, 1.09, 16.56], [-13.64, 3.15, 16.58], [-11.82, 2.11, 18.14], [-11.82, 4.68, 19.03], [-13.64, 2.11, 20.0], [-13.64, 4.68, 20.9], [-11.82, 3.64, 22.46], [-11.82, 0.56, 22.48], [-13.64, 2.25, 25.5], [-13.64, 4.31, 25.52], [-11.82, 3.27, 27.08], [-11.84, 0.71, 28.02], [-13.63, 3.28, 28.95], [-13.62, 0.72, 29.94], [-11.79, 4.71, 31.35], [-11.8, 2.08, 31.48], [-9.95, 3.52, 55.64], [-2.81, 3.6, 55.82], [-0.9, 2.81, 55.1], [-7.91, 2.81, 55.0], [-11.75, 2.63, 54.53], [-4.75, 2.84, 55.08], [-13.46, 3.38, 55.72], [-6.38, 3.44, 56.4], [-0.93, 1.03, 53.93], [-7.96, 0.86, 53.86], [-6.36, 4.4, 54.08], [-13.81, 4.64, 53.96], [-2.72, 4.76, 53.97], [-9.9, 4.82, 53.84], [-4.7, 0.86, 53.9], [-11.87, 0.67, 53.61], [-6.32, 3.52, 52.06], [-13.62, 3.48, 52.01], [-11.79, 2.3, 52.15], [-4.53, 2.16, 52.06], [-8.11, 2.15, 52.02], [-0.95, 2.24, 52.03], [-9.96, 3.46, 52.0], [-2.77, 3.58, 51.96], [-11.81, 1.01, 50.27], [-4.45, 0.91, 50.21], [-2.71, 4.8, 50.2], [-10.0, 4.81, 50.19], [-13.63, 4.8, 50.19], [-6.35, 4.81, 50.19], [-0.97, 0.91, 50.18], [-8.19, 1.0, 50.12], [-2.72, 3.58, 48.43], [-9.91, 3.48, 48.38], [-8.17, 2.23, 48.36], [-0.91, 2.24, 48.36], [-4.54, 2.23, 48.36], [-11.81, 2.24, 48.35], [-6.43, 3.48, 48.34], [-13.65, 3.57, 48.28], [-8.18, 1.01, 46.6], [-0.83, 0.91, 46.55], [-13.63, 4.8, 46.53], [-6.37, 4.81, 46.53], [-10.0, 4.8, 46.53], [-2.73, 4.81, 46.52], [-11.89, 0.91, 46.51], [-4.56, 1.0, 46.45], [-13.64, 3.58, 44.77], [-6.29, 3.48, 44.71], [-4.55, 2.23, 44.7], [-11.83, 2.24, 44.7], [-0.91, 2.23, 44.7], [-8.19, 2.24, 44.69], [-2.8, 3.48, 44.68], [-10.02, 3.57, 44.62], [-4.55, 1.01, 42.94], [-11.75, 0.91, 42.88], [-10.01, 4.8, 42.87], [-2.75, 4.81, 42.86], [-6.37, 4.8, 42.86], [-13.65, 4.81, 42.86], [-8.26, 0.91, 42.85], [-0.94, 1.0, 42.79], [-10.01, 3.58, 41.1], [-2.66, 3.48, 41.05], [-0.92, 2.23, 41.03], [-8.21, 2.24, 41.03], [-11.83, 2.23, 41.03], [-4.56, 2.24, 41.02], [-13.72, 3.48, 41.01], [-6.4, 3.57, 40.95], [-0.93, 1.01, 39.27], [-8.12, 0.91, 39.22], [-6.38, 4.8, 39.2], [-13.67, 4.81, 39.2], [-2.75, 4.8, 39.2], [-10.02, 4.81, 39.19], [-4.64, 0.91, 39.18], [-11.86, 1.0, 39.12], [-6.38, 3.56, 37.48], [-13.58, 3.48, 37.4], [-11.85, 2.22, 37.37], [-4.58, 2.22, 37.34], [-8.21, 2.24, 37.35], [-0.93, 2.23, 37.32], [-10.11, 3.49, 37.38], [-2.76, 3.56, 37.32], [-11.81, 1.02, 35.56], [-4.5, 0.87, 35.55], [-2.73, 4.83, 35.64], [-10.01, 4.78, 35.53], [-13.65, 4.86, 35.58], [-6.4, 4.76, 35.55], [-1.0, 0.93, 35.44], [-8.21, 1.01, 35.44], [-2.76, 3.67, 33.8], [-9.88, 3.53, 33.74], [-8.14, 2.25, 33.71], [-0.96, 2.41, 33.68], [-4.57, 2.42, 33.88], [-11.79, 2.42, 33.72], [-6.42, 3.61, 33.69], [-13.66, 3.69, 33.71]], "relaxed_positions_A": [[-10.0, 5.06, 7.6], [-10.01, 1.98, 7.61], [-8.18, 0.95, 9.18], [-8.18, 3.52, 10.09], [-10.0, 0.94, 11.04], [-10.0, 3.52, 11.96], [-8.18, 2.47, 13.52], [-8.18, 4.54, 13.54], [-10.0, 1.09, 16.56], [-10.0, 3.15, 16.58], [-8.18, 2.11, 18.14], [-8.18, 4.68, 19.03], [-10.0, 2.11, 20.0], [-10.0, 4.68, 20.9], [-8.18, 3.64, 22.46], [-8.18, 0.56, 22.48], [-10.0, 2.25, 25.5], [-10.0, 4.31, 25.52], [-8.18, 3.27, 27.08], [-8.21, 0.71, 27.97], [-10.0, 3.28, 28.94], [-10.07, 0.72, 29.89], [-8.19, 4.71, 31.2], [-8.18, 1.61, 31.55], [-6.36, 5.06, 7.6], [-6.37, 1.98, 7.61], [-4.55, 0.95, 9.18], [-4.55, 3.52, 10.09], [-6.37, 0.94, 11.04], [-6.36, 3.52, 11.96], [-4.55, 2.47, 13.52], [-4.55, 4.54, 13.54], [-6.36, 1.09, 16.56], [-6.36, 3.15, 16.58], [-4.55, 2.11, 18.14], [-4.55, 4.68, 19.03], [-6.36, 2.11, 20.0], [-6.36, 4.68, 20.9], [-4.55, 3.64, 22.46], [-4.55, 0.56, 22.48], [-6.36, 2.25, 25.5], [-6.36, 4.31, 25.52], [-4.55, 3.27, 27.08], [-4.52, 0.72, 27.99], [-6.36, 3.27, 28.95], [-6.4, 0.73, 29.78], [-4.56, 4.73, 31.22], [-4.54, 1.61, 31.65], [-2.73, 5.06, 7.6], [-2.73, 1.98, 7.61], [-0.91, 0.95, 9.18], [-0.91, 3.52, 10.09], [-2.73, 0.94, 11.04], [-2.73, 3.52, 11.96], [-0.91, 2.47, 13.52], [-0.91, 4.54, 13.54], [-2.73, 1.09, 16.56], [-2.73, 3.15, 16.58], [-0.91, 2.11, 18.14], [-0.91, 4.68, 19.03], [-2.73, 2.11, 20.0], [-2.73, 4.68, 20.9], [-0.91, 3.64, 22.46], [-0.91, 0.56, 22.48], [-2.73, 2.25, 25.5], [-2.73, 4.31, 25.52], [-0.91, 3.27, 27.08], [-0.88, 0.71, 28.0], [-2.74, 3.28, 28.95], [-2.63, 0.73, 29.88], [-0.92, 4.67, 31.3], [-0.88, 2.05, 31.39], [-13.64, 5.06, 7.6], [-13.64, 1.98, 7.61], [-11.82, 0.95, 9.18], [-11.82, 3.52, 10.09], [-13.64, 0.94, 11.04], [-13.64, 3.52, 11.96], [-11.82, 2.47, 13.52], [-11.82, 4.54, 13.54], [-13.64, 1.09, 16.56], [-13.64, 3.15, 16.58], [-11.82, 2.11, 18.14], [-11.82, 4.68, 19.03], [-13.64, 2.11, 20.0], [-13.64, 4.68, 20.9], [-11.82, 3.64, 22.46], [-11.82, 0.56, 22.48], [-13.64, 2.25, 25.5], [-13.64, 4.31, 25.52], [-11.82, 3.27, 27.08], [-11.84, 0.72, 28.0], [-13.64, 3.28, 28.94], [-13.63, 0.71, 29.97], [-11.8, 4.68, 31.33], [-11.83, 2.06, 31.43], [-9.94, 3.51, 55.66], [-2.79, 3.6, 55.84], [-0.89, 2.8, 55.12], [-7.9, 2.81, 55.02], [-11.74, 2.63, 54.55], [-4.74, 2.84, 55.1], [-13.45, 3.38, 55.74], [-6.37, 3.44, 56.41], [-0.92, 1.03, 53.95], [-7.95, 0.86, 53.88], [-6.35, 4.39, 54.1], [-13.8, 4.63, 53.98], [-2.71, 4.76, 53.99], [-9.89, 4.82, 53.86], [-4.68, 0.85, 53.92], [-11.86, 0.66, 53.63], [-6.31, 3.52, 52.08], [-13.61, 3.48, 52.03], [-11.77, 2.3, 52.17], [-4.52, 2.16, 52.08], [-8.09, 2.15, 52.03], [-0.94, 2.24, 52.04], [-9.94, 3.46, 52.02], [-2.76, 3.58, 51.98], [-11.79, 1.01, 50.29], [-4.44, 0.91, 50.23], [-2.7, 4.8, 50.22], [-9.99, 4.81, 50.21], [-13.61, 4.8, 50.21], [-6.34, 4.81, 50.21], [-0.96, 0.91, 50.2], [-8.18, 1.0, 50.14], [-2.71, 3.58, 48.45], [-9.9, 3.48, 48.4], [-8.16, 2.23, 48.38], [-0.9, 2.24, 48.38], [-4.53, 2.23, 48.38], [-11.8, 2.24, 48.37], [-6.42, 3.48, 48.36], [-13.64, 3.57, 48.3], [-8.17, 1.01, 46.62], [-0.81, 0.91, 46.57], [-13.62, 4.8, 46.55], [-6.36, 4.81, 46.55], [-9.99, 4.8, 46.55], [-2.72, 4.81, 46.54], [-11.88, 0.91, 46.53], [-4.55, 1.0, 46.47], [-13.63, 3.58, 44.79], [-6.27, 3.48, 44.73], [-4.53, 2.23, 44.72], [-11.82, 2.24, 44.72], [-0.9, 2.23, 44.72], [-8.18, 2.24, 44.71], [-2.79, 3.48, 44.7], [-10.01, 3.57, 44.64], [-4.54, 1.01, 42.96], [-11.73, 0.91, 42.9], [-9.99, 4.8, 42.89], [-2.73, 4.81, 42.88], [-6.36, 4.8, 42.88], [-13.64, 4.81, 42.88], [-8.25, 0.91, 42.87], [-0.92, 1.0, 42.81], [-10.0, 3.58, 41.12], [-2.65, 3.48, 41.07], [-0.91, 2.23, 41.05], [-8.19, 2.24, 41.05], [-11.82, 2.23, 41.05], [-4.55, 2.24, 41.04], [-13.71, 3.48, 41.03], [-6.38, 3.57, 40.97], [-0.91, 1.01, 39.29], [-8.11, 0.91, 39.24], [-6.37, 4.8, 39.22], [-13.65, 4.81, 39.22], [-2.73, 4.8, 39.22], [-10.01, 4.81, 39.21], [-4.62, 0.91, 39.2], [-11.84, 1.0, 39.14], [-6.37, 3.57, 37.49], [-13.58, 3.48, 37.41], [-11.83, 2.22, 37.37], [-4.57, 2.22, 37.36], [-8.21, 2.24, 37.37], [-0.93, 2.22, 37.34], [-10.1, 3.5, 37.38], [-2.76, 3.55, 37.34], [-11.84, 0.99, 35.57], [-4.47, 0.85, 35.57], [-2.72, 4.78, 35.62], [-10.05, 4.76, 35.51], [-13.67, 4.82, 35.59], [-6.38, 4.76, 35.54], [-1.01, 0.92, 35.45], [-8.23, 1.0, 35.44], [-2.71, 3.68, 33.74], [-9.95, 3.44, 33.76], [-8.14, 2.27, 33.74], [-0.96, 2.37, 33.65], [-4.48, 2.44, 33.94], [-11.86, 2.35, 33.7], [-6.37, 3.53, 33.73], [-13.68, 3.66, 33.7]], "largest_force_eV_per_A": 0.056}, "notes_on_the_results": {"warnings": ["The slab of NiSi₃P₄ carries a field, by which its levels are put 0.28 eV higher at the interface than in its middle. The values are less sure for that.", "Alone, the slab of NiSi₃P₄ has states deep in its gap, as a face that isn't fully reconstructed does. Its bare levels, the dipole and the work may therefore be far from a real surface's, and so may the line-up where the crystals hardly bond.", "The joined cell has next to no gap in r²SCAN, so the offsets depend on how the states there are filled."]}, "run_times": ["structure search with the learned potential PET-MAD and D3 (200 atoms): 344 s on 16 vCPUs (AMD EPYC).", "r²SCAN+rVV10 potentials and edges of a bulk crystal in our DFT code, 2 runs (8 atoms): 7 to 8 s each on 16 vCPUs (AMD EPYC, Intel Xeon).", "HSE06 band edges of a bulk crystal in our DFT code, 2 runs (8 atoms): 8 to 9 s each on 16 vCPUs (AMD EPYC).", "r²SCAN+rVV10 relaxation of a slab in our DFT code, 3 runs (96 to 200 atoms): 80 to 565 s each on 16 vCPUs (AMD EPYC).", "r²SCAN+rVV10 single point of a slab in our DFT code, 3 runs (96 to 200 atoms): 31 to 214 s each on 16 vCPUs (AMD EPYC, Intel Xeon)."]}